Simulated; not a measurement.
{"reaction": "Mo(CH2CHCHCH2)2 + H2 → MoH2(CH2CHCHCH2)2", "what": "Oxidative addition in the gas: the metal inserts into the H–H bond of H2.", "abbreviations": {"CH2CHCHCH2": "butadiene"}, "about": "One reaction of two uncharged molecules in the gas. The first is a precursor for atomic layer or chemical vapour deposition, a fragment of one or the product of its earlier exchanges, and the other a co-reactant, etchant, by-product or radical that it may meet. Such reactions run where doses overlap, and are only analogues of those on a surface. The reaction was listed by rule, so the same pair may react faster in another way, and its molecules may never have been made. Each is taken as a monomer, though some, such as BH3 and many of Al's, dimerise. Formulas show which atoms are joined, and no multiple bonds.", "method": {"program": "PySCF 2.15.1, in Gaussian basis sets with density fitting. Elements beyond Kr have scalar-relativistic core potentials, and lighter ones no relativity.", "search": "The learned potential OrbMol-v2 searched each molecule's shapes, conformers and spins. It sought the path from random guesses with the bonds half made, and by drawing the free molecules together, and followed each saddle down on both sides. Isomers of one complex are taken to interconvert freely.", "structures": "The lowest few forms of each molecule and the lowest path's saddles were relaxed in ωB97X-D3(BJ), in def2-TZVP with def2-SVP on C and H. So were that path's intermediates, and the reactants' complex and the deepest one where the potential binds them by over 34 kJ/mol, in one whole spin. That functional also gave the harmonic vibrations (by finite differences), the dipoles, the Mayer bond orders and the Hirshfeld charges, whose free atoms are spherical, spin-restricted Hartree–Fock ones.", "energies": "Single points on those structures in def2-TZVPD, with no counterpoise correction. ωB97M-V is the main method, and each molecule has the spin that is lowest in it. Open shells are unrestricted, and so is a singlet saddle, pair's complex or molecule with a partly filled d shell, where ωB97X-D3(BJ) finds that lower. Those states were tested for stability only in that functional, from which the others start. The d⁰ molecules of Cr, Ru and Os were tested too, unless a doubt says otherwise, but are taken as open shells only where all four functionals prefer that by 8 kJ/mol or more, since exact exchange favours it. Other singlet molecules are restricted and untested. r²SCAN has no exact exchange, and usually puts barriers too low. Spin–orbit coupling is left out, but for the levels of free O, OH and halogen atoms, which are from separate first-order PBE0 runs in our DFT code.", "thermal_terms": "Ideal gases at 1 bar, of rigid rotors with unscaled harmonic vibrations, each in one conformer. The entropy of modes under about 100 cm⁻¹ is damped by Grimme's formula. All the methods share these terms.", "rates": "Transition-state theory from the free reactants over each saddle, with Eckart's tunnelling. That is in series with their meeting, as hard spheres 5 Å across, and with the products' parting, by detailed balance with such a meeting (or for a single product, with its falling apart at kT/h). They're forward rates, in the limit of high pressure, with any complex in a steady state. An error of 10 kJ/mol changes one eightfold at 300 °C. The shared entropies' error can be tenfold too, and isn't in the spread."}, "known_errors": ["Against measurements on small molecules, ωB97M-V missed three of our five marks. Its reaction enthalpies are off by 7 kJ/mol on average (8%) in 27 cases with no transition metal, which passed, and by 20 (24%) in 14 with one, which missed. Its 16 rates of abstraction are off threefold on average, which passed. Its 12 other rates are off twentyfold, and their changes between like cases by 106%, which missed. The worst are its only two of transition metals: Ti(NMe2)4 with NH3 is ten million times too slow, for no known reason, and Fe(CO)4 with H2, which changes spin, 20,000 times too fast. Its 20 activation energies are off by 7 kJ/mol (42%), which missed. In that order CCSD(T), which lacks that Ti case, is off by 6%, 16%, elevenfold, eightfold and 21%. Four more cases have no calculated rate. Nearly all the rates are of silanes and germanes, and none is of Mo, W, Ru, Rh or Ir, nor of an exchange between centres, a silylation, an addition to an oxo or a transfer of O.", "In 47 random cases with a rate, most of them small, a separate search from other random starts gave one over ten times higher in 1 (2%), by 300,000 times, and over ten times lower in 2.", "DFT refines only the potential's lowest saddle for a stage, unless that fails. "], "molecules": {"Mo(CH2CHCHCH2)2": {"spin": "triplet", "other_spins_over_it_kJ_mol": {"singlet": {"ωB97M-V": 16.9, "PW6B95-D3(BJ)": 13.1, "PBE0-D3(BJ)": 21.9, "r²SCAN-D4": 23.2}}, "charges_e": ["Mo +0.45"], "dipole_D": 1.31, "symmetry_number": 2}, "H2": {"spin": "singlet", "reacting_bonds": ["H–H 0.76 Å, order 1.00"], "dipole_D": 0.0, "symmetry_number": 2}, "MoH2(CH2CHCHCH2)2": {"spin": "singlet", "reacting_bonds": ["Mo–H 1.67 Å, order 0.83"], "charges_e": ["Mo +0.47"], "dipole_D": 0.43, "symmetry_number": 2}}, "the_parted_bond_in_the_product": "H–H 1.47 Å, order 0.07", "reaction_enthalpy_at_298_K_kJ_mol": {"ωB97M-V": -106.1, "PW6B95-D3(BJ)": -103.8, "PBE0-D3(BJ)": -107.0, "r²SCAN-D4": -110.1, "range": "6.3 kJ/mol, 6% of their mean size", "signs": "agree"}, "of_which_zero_point_kJ_mol": 21.7, "reaction_entropy_at_298_K_J_mol_K": -145.6, "ωB97M-V_reaction_free_energy_at_1_bar_kJ_mol": {"100 °C": -51.9, "200 °C": -37.1, "300 °C": -22.2, "400 °C": -7.3}, "paths": [{"whole_spin": "singlet", "tries": 88, "path": "The lowest found. A lower one may exist.", "stages": [{"no_barrier": "On the potential the free reactants can fall together into the product with no barrier. ωB97X-D3(BJ) single points at 23 places on that approach, from +70 to -132 kJ/mol over those molecules in their lowest spins, show none over 4 kJ/mol, though one between two of them wouldn't show, and that functional and basis tend to bind more than ωB97M-V does."}]}, {"whole_spin": "triplet", "tries": 210, "path": "The lowest found. A lower one may exist.", "stages": [{"saddle_between": "the reactants' complex and an intermediate with both the old and the new bonds, by descents in DFT", "imaginary_mode_cm-1": "138i", "enthalpy_over_the_free_reactants_at_298_K_kJ_mol": {"ωB97M-V": -3.5, "PW6B95-D3(BJ)": -1.5, "PBE0-D3(BJ)": -2.1, "r²SCAN-D4": 2.3, "range": "5.8 kJ/mol, of values near zero", "signs": "differ"}, "of_which_zero_point_kJ_mol": 2.7, "entropy_at_298_K_J_mol_K": -80.3, "parting": ["H–H 0.77 Å, order 0.91"], "forming": ["Mo–H 2.61 Å, order 0.09", "Mo–H 2.80 Å, order 0.08"], "charge_on_the_first_reactants_atoms_e": -0.03, "spin_on_them": 1.93, "structure_Å": "Mo 0.00 0.00 0.00; C 0.50 1.81 1.21; H 1.26 1.81 1.99; H -0.48 2.18 1.54; C 0.92 2.06 -0.13; H 1.99 2.17 -0.36; C 0.03 1.91 -1.22; H 0.46 1.90 -2.23; C -1.32 1.50 -1.02; H -1.91 1.27 -1.90; H -1.90 1.92 -0.19; C 0.11 -1.08 1.95; H -0.90 -0.98 2.37; H 0.91 -0.91 2.68; C 0.36 -2.04 0.92; H 1.35 -2.50 0.83; C -0.54 -2.19 -0.16; H -0.20 -2.77 -1.02; C -1.72 -1.41 -0.25; H -2.30 -1.48 -1.18; H -2.33 -1.22 0.64; H 2.17 -0.63 -1.31; H 1.82 -0.77 -1.98"}, {"imaginary_mode_cm-1": "721i", "enthalpy_over_the_free_reactants_at_298_K_kJ_mol": {"ωB97M-V": 14.2, "PW6B95-D3(BJ)": 16.7, "PBE0-D3(BJ)": 9.5, "r²SCAN-D4": 8.8, "range": "7.9 kJ/mol, 64% of their mean size", "signs": "agree"}, "of_which_zero_point_kJ_mol": 9.0, "entropy_at_298_K_J_mol_K": -110.0, "parting": ["H–H 1.24 Å, order 0.20"], "forming": ["Mo–H 1.69 Å, order 0.65", "Mo–H 1.70 Å, order 0.71"], "charge_on_the_first_reactants_atoms_e": 0.11, "spin_on_them": 1.96, "structure_Å": "Mo 0.00 0.00 0.00; C 0.60 -1.47 1.72; H 0.14 -2.46 1.80; H 0.48 -0.83 2.59; C 1.67 -1.30 0.82; H 1.98 -2.14 0.20; C 2.23 -0.01 0.54; H 2.95 0.06 -0.28; C 1.72 1.16 1.11; H 2.09 2.13 0.76; H 1.28 1.17 2.11; C -0.09 1.36 -1.81; H 0.54 0.85 -2.54; H 0.07 2.44 -1.73; C -1.40 0.87 -1.55; H -2.20 1.56 -1.25; C -1.64 -0.53 -1.43; H -2.62 -0.87 -1.09; C -0.54 -1.44 -1.59; H 0.17 -1.28 -2.41; H -0.73 -2.49 -1.35; H -1.34 -0.33 0.98; H -1.13 0.89 0.90"}], "lowest_complexes_found": [{"what": "an intermediate with both the old and the new bonds", "enthalpy_over_the_free_reactants_at_298_K_kJ_mol": {"ωB97M-V": -12.2, "PW6B95-D3(BJ)": -2.9, "PBE0-D3(BJ)": -8.3, "r²SCAN-D4": -2.2, "range": "10.0 kJ/mol, of values near zero", "signs": "agree"}, "entropy_at_298_K_J_mol_K": -103.7, "parting": ["H–H 0.81 Å, order 0.73"], "forming": ["Mo–H 1.95 Å, order 0.22", "Mo–H 1.96 Å, order 0.24"], "charge_on_the_first_reactants_atoms_e": -0.06, "spin_on_them": 1.92}]}], "rates": {"whole_spin": "singlet", "no_saddle": "The methods enter only by the reaction's free energy, so their agreement says nothing of the rate's error.", "°C": [100, 200, 300, 400], "log10_rate_constant_cm3_per_molecule_and_s": {"hard spheres": [-8.8, -8.8, -8.7, -8.7]}, "ωB97M-V_log10_chance_per_collision": [0.0, 0.0, 0.0, 0.0], "ωB97M-V_limited_at_300_°C_by": "the reactants' meeting, so this is only a ceiling, and the need to line up can make the real rate far lower"}, "doubts": ["A single product has to lose its energy in collisions, so at a reactor's low pressure the rate can be far lower, or the product may fall apart in another way.", "Some of these results are doubtful; see the notes after them."], "notes_on_the_results": {"doubts": ["DFT didn't confirm the potential's lowest saddle for a stage of the triplet path, so the one given is from its next, which was up to 39 kJ/mol higher.", "The rate is the singlet path's, which the reactants in their lowest spins can reach only by a change of spin. That crossing wasn't calculated, and can make it far slower.", "The triplet path, which the reactants enter with no crossing, gives a log10 rate constant of -13.2 at 300 °C in ωB97M-V, which is what would remain if they never crossed on the way in."]}, "run_times": ["search over shapes, conformers and spins, with the learned potential OrbMol-v2, 3 runs (2 to 23 atoms): 12 to 159 s each on 4 vCPUs (Intel Xeon).", "ωB97X-D3(BJ) relaxations and vibrations, and single points in four functionals, in PySCF (21 atoms): 2,442 s on 16 vCPUs (AMD EPYC).", "ωB97X-D3(BJ) relaxations and vibrations, and single points in four functionals, in PySCF (2 atoms): 8 s on 4 vCPUs (AMD EPYC).", "ωB97X-D3(BJ) relaxations and vibrations, and single points in four functionals, in PySCF (23 atoms): 4,184 s on 8 vCPUs (AMD EPYC).", "search for a reaction's path, with the learned potential OrbMol-v2, 3 runs (23 atoms): 506 to 1,390 s each on 16 vCPUs (AMD EPYC, Intel Xeon).", "ωB97X-D3(BJ) single points along a path, in PySCF (23 atoms): 1,158 s on 8 vCPUs (AMD EPYC).", "ωB97X-D3(BJ) saddle search and vibrations, and single points in four functionals, in PySCF, 2 runs (23 atoms): 4,270 to 8,843 s each on 8 vCPUs (AMD EPYC).", "ωB97X-D3(BJ) relaxation of a complex, its vibrations, and single points in four functionals, in PySCF (23 atoms): 3,598 s on 8 vCPUs (AMD EPYC)."]}